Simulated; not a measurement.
{"formula": "CsYBeF6", "space_group": "P2_1/m", "property": "orbital make-up of the electronic states", "method": {"name": "r²SCAN, with Löwdin's projections of the states", "program": "our DFT code", "known_error": "In our tests on 61 crystals, our DFT code and VASP agreed within 0.05 eV on a centre and 1 point on a share nine times in ten, but another choice of orbitals often changes a share by 10 to 60% of itself, and typically moves a centre by 0.1 eV, or by 0.3 for an early metal's d and 0.7 for a metal's p."}, "notes": ["Our DFT code projects the states on free atoms' orbitals, made orthogonal by Löwdin's method, and our own script averages over energy, so counts and shares are approximate.", "A shell's centre is the mean energy of the middle 80% of its filled states, over all its element's atoms, and its marks are the means around their 10% and 90% points. Its count includes its share of the bonds, so a formally empty shell has one too.", "What a shell has below the lowest energy that is counted, as in the 2s bands of N, O and F, is left out, so its count can be short.", "Energies are from the valence-band top, and states are counted down to −12 eV, or −17 for Cs 5p. A shell may have gaps between its marks, so its centre is a mean and needn't be a level. Weight in a distant band can pull a mark far out, and the centre too.", "The shares of the highest filled and the lowest empty state are means over any states that are degenerate with them. Those within 0.3 eV can differ, since a flatter band nearby can outweigh that state.", "The rest of the states lies in shells that aren't named, such as most elements' outer s, or in no orbital, as between the atoms. At the lowest empty state it is so large that the named shells are a poor description. Most metals' empty p shells aren't projected on, so their neighbours' counts and shares take in part of that weight.", "The empty d shell of Cs isn't projected on, so the other atoms' shares take in part of that weight.", "The d shell of Y is wide enough to take in part of the neighbours' states, so its weight in the filled states can be too high.", "These states are calculated without spin–orbit coupling, which would split Cs 5p.", "The remaining notes are on the crystal's structure and ground state.", "The gap of a halide in r²SCAN is typically 25 to 35% too narrow, by our tests."], "values": {"filled_shells": {"Cs 5p": {"electrons_per_atom": 5.9, "centre_eV": -3.86, "lower_mark_eV": -4.3, "upper_mark_eV": -1.8}, "Y 4d": {"electrons_per_atom": 0.9, "centre_eV": -2.17, "lower_mark_eV": -3.7, "upper_mark_eV": -1.0}, "F 2p": {"electrons_per_atom": 5.6, "centre_eV": -1.35, "lower_mark_eV": -3.3, "upper_mark_eV": -0.2}}, "shares_within_0.3_eV_of_the_valence_band_top_percent": {"F 2p": 97, "the rest": 3}, "shares_within_0.3_eV_of_the_conduction_band_bottom_percent": {"Y 4d": 79, "F 2p": 3, "the rest": 18}, "shares_of_the_highest_filled_state_percent": {"F 2p": 99}, "shares_of_the_lowest_empty_state_percent": {"Y 4d": 39, "F 2p": 1, "the rest": 60}}, "structure": {"cell": {"a": 6.595, "b": 5.892, "c": 7.535, "beta": 115.39}, "sites": [["Cs", "2e", 0.1084, 0.25, 0.2282], ["Y", "2e", 0.407, 0.25, 0.8237], ["Be", "2e", 0.7654, 0.25, 0.5298], ["F", "2e", 0.0164, 0.25, 0.6814], ["F", "2e", 0.624, 0.25, 0.6494], ["F", "4f", 0.2864, 0.5381, 0.604], ["F", "4f", 0.3163, 0.5003, 0.0073]], "relaxed_in": "r²SCAN", "starting_structure": "a guess, made by putting other elements into another crystal's structure, and relaxing or resizing it with learned potentials"}, "ground_state": {"method": "r²SCAN", "program": "our DFT code", "energy_above_hull_meV_per_atom": 0, "magnetic_order": "none"}, "notes_on_the_results": {"notes": ["The highest energy at which Cs 5p holds most of the states is −3.87 eV, with no empty range between that and the next filled states."]}, "run_times": {"this_property": ["Our DFT code, r²SCAN single point with density of states (18 atoms, 100 k-points, 800-point k-mesh for the density of states): 41 s on 16 vCPUs (Intel Xeon)."]}}